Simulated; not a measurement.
{"material": "R3m BaTiO₃(11-20) on Pnma Sb₂Se₃(100)", "family": "junctions of semiconductors and insulators", "design": {"substrate": "Sb2Se3", "film": "BaTiO3 R3m", "fit": 1}, "method": "One abrupt interface between two stoichiometric slabs in vacuum, at 0 K, with the film strained to the substrate. Indices are on the axes of each space group's standard setting. Each crystal was relaxed beforehand in r²SCAN+rVV10 in VASP. The learned potential PET-MAD ranked its faces and endings, and with D3 chose the arrangement, and but for magnetic metals and some other magnets set the film's thinning and inner displacements and each slab's far face, which DFT holds as they are. r²SCAN+rVV10 in our DFT code (PAW, 480 eV, dipole correction) relaxed up to 6 Å on each side of the interface, and the same atoms of each slab alone, for up to three pairs of endings. The values are those of the pair with the highest work of separation less the cost of its two cuts, which is the potential's less what the bare slabs gain in DFT. Band edges are those of the unstrained bulk crystals in HSE06, plus any spin–orbit shift from r²SCAN in VASP, lined up by the atoms' potentials in each slab's middle, and followed to the interface along any field there.", "check_against_measurements": {"summary": "The valence offsets were compared with published measurements on 103 pairs, whatever face was measured, and the conduction offsets on 40, many of them derived from measured gaps. They were 0.91 and 0.93 eV off (root mean square). Half of the valence offsets were within 0.38 eV, but 19 missed by over 1 eV, and the worst by 3.9 eV. Sorted afterwards, those with a face that is said to be made neutral by a partly filled plane, or with a warning of a field, did no better than predicting no change, and those with a gap of over 6 eV were about 1.2 eV off. The work and the dipole are unchecked. About a fifth of the library was added after this comparison: most of its magnets, ordered alloys and semimetals, every crystal of over 24 atoms, and those with Pr, Nd or a noble gas.", "properties": {"valence offset": {"bar": "missed, with a mean error in a change of 0.92 eV, against a bar of 0.35 and 1.76 for predicting no change", "least_change_taken_as_resolved": "0.95 eV"}, "conduction offset": {"bar": "missed, with a mean error in a change of 0.70 eV, against a bar of 0.35 and 1.42 for predicting no change", "least_change_taken_as_resolved": "0.95 eV"}}}, "warnings": ["Nothing tests how far the two crystals would react in time, or whether this interface could be grown. Other faces, endings or oxygen contents can give very different values."], "caution": "Some of these results are doubtful; see the notes after them.", "substrate": {"formula": "Sb2Se3", "space_group": "Pnma", "lattice_lengths_A": [11.993, 3.991, 11.636], "face": "(100)", "cells_in_the_ending": 1, "outer_planes_before_relaxing": "Se, SbSe at 0.9 Å, SbSe at 2.0 Å, SbSe at 3.0 Å", "on_the_relaxed_bare_face": "each element's outermost atom lies at a depth of 0.0 Å for Se and 0.9 Å for Sb", "hse06_gap_eV": 1.34, "r2scan_rvv10_gap_without_spin_orbit_coupling_eV": 1.12, "spin_orbit_coupling_included": true, "bare_ionisation_energy_eV": 5.47, "bare_electron_affinity_eV": 4.13}, "film": {"formula": "BaTiO3", "space_group": "R3m", "lattice_lengths_A": [5.654, 5.654, 6.944], "face": "(11-20)", "cells_in_the_ending": 1, "outer_planes_before_relaxing": "O, BaTiO at 1.4 Å, O₂ at 2.8 Å (the cut goes through a plane of O₂, and leaves it partly filled, with O)", "on_the_relaxed_bare_face": "each element's outermost atom lies at a depth of 0.0 Å for O, 1.1 Å for Ba and 1.2 Å for Ti", "note": "The lattice lengths are the unstrained crystal's, and the bare levels the strained film's.", "hse06_gap_eV": 3.67, "r2scan_rvv10_gap_without_spin_orbit_coupling_eV": 2.6, "spin_orbit_coupling_included": true, "bare_ionisation_energy_eV": 6.98, "bare_electron_affinity_eV": 3.32}, "fit": "2 cells of BaTiO₃(11-20) on 1 of Sb₂Se₃(100), with [1-10-1] along [010], in 46.4 Å² and 110 atoms; the film is strained by +2.7% and −0.3% in the plane and +0.5% along its normal", "values": {"valence_offset_eV": -1.57, "conduction_offset_eV": 0.75, "work_of_separation_J_per_m2": 0.55, "shortest_distance_across_A": 2.99, "interface_dipole_eV": -0.06, "alignment": "straddling (type I), with the lower conduction edge in Sb₂Se₃ and the higher valence edge in Sb₂Se₃"}, "standard_errors": {}, "definitions": {"valence_offset_eV": "The film's valence edge less the substrate's.", "conduction_offset_eV": "The film's conduction edge less the substrate's.", "work_of_separation_J_per_m2": "The energy to part the interface into two relaxed slabs, with the film still strained.", "shortest_distance_across_A": "The shortest distance between an atom of the substrate and one of the film.", "interface_dipole_eV": "How far joining raises the film's levels against the substrate's, from where a common vacuum level puts them."}, "search": ["the learned potential PET-MAD, with D3's dispersion, relaxed 32 placings, and has a work of separation of 0.59 J/m² for this one", "Sb₂Se₃ ends, before relaxing and in one cell of its face, in Se, SbSe at 0.9 Å, SbSe at 2.0 Å, SbSe at 3.0 Å", "BaTiO₃ ends, before relaxing and in one cell of its face, in O, BaTiO at 1.4 Å, O₂ at 2.8 Å (the cut goes through a plane of O₂, and leaves it partly filled, with O)"], "other_endings": [], "bonding": "shortest distance across 2.99 Å (O–Se, the film's atom first); contacts within 1.17 times their covalent radii and 0.7 Å of both atoms' shortest: Ti–Se 2.2 per nm² at 3.04 Å, Ba–Se 6.5 per nm² at 3.49–3.53 Å", "structure": {"cell_A": [[3.991, 0.0, 0.0], [0.0, 11.636, 0.0], [0.0, 0.0, 57.6]], "symbols": "Se Sb Se Se Sb Sb Se Se Sb Se Se Sb Se Se Sb Sb Se Se Sb Se Se Sb Se Se Sb Sb Se Se Sb Se Se Sb Se Se Sb Sb Se Se Sb Se O Ba Ti O O O Ba Ti O O O Ba Ti O O O Ba Ti O O O Ba Ti O O O Ba Ti O O O Ba Ti O O O Ba Ti O O O Ba Ti O O O Ba Ti O O O Ba Ti O O O Ba Ti O O O Ba Ti O O O Ba Ti O O", "substrate_atoms": 40, "positions_from_the_learned_potential_A": [[0.99, 2.22, 6.91], [2.99, 0.53, 7.78], [2.99, 5.28, 7.73], [1.0, 10.08, 8.91], [0.99, 4.04, 8.97], [2.99, 7.88, 9.89], [2.99, 1.49, 10.16], [0.99, 6.42, 10.99], [0.99, 11.21, 11.24], [2.99, 9.39, 12.06], [1.0, 3.57, 13.02], [2.99, 5.38, 13.8], [2.99, 0.63, 14.01], [1.0, 7.3, 14.9], [1.0, 2.0, 15.18], [2.99, 9.64, 15.9], [2.99, 4.33, 16.18], [1.0, 11.0, 17.07], [1.0, 6.26, 17.28], [2.99, 8.07, 18.06], [1.0, 2.25, 19.01], [2.99, 0.44, 19.79], [2.99, 5.18, 20.0], [1.0, 10.15, 20.89], [1.0, 3.82, 21.17], [2.99, 7.81, 21.89], [2.99, 1.49, 22.17], [1.0, 6.45, 23.06], [1.0, 11.2, 23.28], [2.99, 9.39, 24.05], [0.98, 3.61, 25.0], [2.97, 5.5, 25.84], [2.99, 0.71, 26.03], [0.98, 7.24, 26.94], [0.99, 2.24, 27.2], [2.98, 10.17, 27.68], [2.98, 4.28, 28.17], [0.99, 11.1, 29.14], [0.97, 6.31, 29.38], [2.98, 8.05, 29.99], [2.98, 11.04, 50.69], [0.97, 9.63, 49.61], [2.97, 0.65, 49.49], [0.99, 1.08, 49.57], [2.99, 11.2, 48.05], [2.98, 2.55, 48.17], [0.96, 0.93, 46.69], [2.91, 3.72, 46.74], [1.02, 9.72, 46.73], [2.99, 2.49, 45.33], [2.99, 11.22, 45.27], [0.96, 9.63, 43.88], [2.91, 0.8, 43.88], [1.03, 1.0, 43.88], [2.99, 11.22, 42.49], [2.99, 2.49, 42.43], [0.96, 0.9, 41.04], [2.91, 3.71, 41.04], [1.03, 9.73, 41.04], [2.99, 2.49, 39.65], [2.99, 11.22, 39.59], [0.96, 9.63, 38.2], [2.91, 0.8, 38.2], [1.03, 1.0, 38.2], [2.99, 11.2, 36.85], [2.99, 2.46, 36.72], [0.97, 0.89, 35.41], [2.91, 3.72, 35.35], [1.03, 9.69, 35.34], [2.98, 2.55, 33.91], [2.99, 11.18, 34.06], [0.98, 9.62, 32.35], [2.98, 0.69, 32.66], [0.99, 1.09, 32.58], [2.98, 11.17, 31.39], [2.98, 5.22, 50.69], [0.97, 3.81, 49.61], [2.97, 6.47, 49.49], [0.99, 6.9, 49.57], [2.99, 5.38, 48.05], [2.98, 8.37, 48.17], [0.96, 6.75, 46.69], [2.91, 9.54, 46.74], [1.02, 3.91, 46.73], [2.99, 8.31, 45.33], [2.99, 5.4, 45.27], [0.96, 3.81, 43.88], [2.91, 6.62, 43.88], [1.03, 6.82, 43.88], [2.99, 5.4, 42.49], [2.99, 8.31, 42.43], [0.96, 6.72, 41.04], [2.91, 9.52, 41.04], [1.03, 3.91, 41.04], [2.99, 8.31, 39.65], [2.99, 5.4, 39.59], [0.96, 3.81, 38.2], [2.91, 6.62, 38.2], [1.03, 6.82, 38.2], [2.99, 5.37, 36.84], [3.0, 8.27, 36.71], [0.96, 6.73, 35.37], [2.91, 9.5, 35.3], [1.02, 3.9, 35.35], [2.99, 8.33, 33.88], [2.99, 5.38, 34.01], [0.97, 3.78, 32.51], [2.95, 6.47, 32.54], [1.0, 6.79, 32.51], [2.98, 5.14, 31.37]], "relaxed_positions_A": [[0.99, 2.22, 6.91], [2.99, 0.53, 7.78], [2.99, 5.28, 7.73], [1.0, 10.08, 8.91], [0.99, 4.04, 8.97], [2.99, 7.88, 9.89], [2.99, 1.49, 10.16], [0.99, 6.42, 10.99], [0.99, 11.21, 11.24], [2.99, 9.39, 12.06], [1.0, 3.57, 13.02], [2.99, 5.38, 13.8], [2.99, 0.63, 14.01], [1.0, 7.3, 14.9], [1.0, 2.0, 15.18], [2.99, 9.64, 15.9], [2.99, 4.33, 16.18], [1.0, 11.0, 17.07], [1.0, 6.26, 17.28], [2.99, 8.07, 18.06], [1.0, 2.25, 19.01], [2.99, 0.44, 19.79], [2.99, 5.18, 20.0], [1.0, 10.15, 20.89], [1.0, 3.82, 21.17], [2.99, 7.81, 21.89], [2.99, 1.49, 22.17], [1.0, 6.45, 23.06], [1.0, 11.2, 23.28], [2.99, 9.39, 24.05], [0.99, 3.6, 24.95], [2.98, 5.5, 25.81], [2.98, 0.68, 26.0], [0.99, 7.23, 26.93], [0.99, 2.21, 27.14], [2.98, 10.13, 27.73], [2.98, 4.27, 28.12], [0.98, 11.11, 29.17], [0.99, 6.31, 29.4], [2.98, 8.09, 29.98], [2.98, 11.03, 50.69], [0.97, 9.62, 49.62], [2.97, 0.64, 49.5], [0.99, 1.07, 49.57], [2.99, 11.19, 48.06], [2.98, 2.54, 48.17], [0.96, 0.92, 46.69], [2.91, 3.72, 46.74], [1.02, 9.72, 46.74], [2.99, 2.49, 45.33], [2.99, 11.21, 45.28], [0.96, 9.62, 43.88], [2.91, 0.79, 43.88], [1.03, 0.99, 43.88], [2.99, 11.21, 42.49], [2.99, 2.49, 42.44], [0.96, 0.89, 41.04], [2.91, 3.7, 41.04], [1.03, 9.72, 41.04], [2.99, 2.49, 39.65], [2.99, 11.21, 39.6], [0.96, 9.62, 38.2], [2.91, 0.79, 38.2], [1.03, 0.99, 38.2], [2.99, 11.19, 36.84], [2.99, 2.46, 36.73], [0.97, 0.9, 35.42], [2.92, 3.73, 35.36], [1.02, 9.69, 35.34], [2.98, 2.56, 33.91], [2.99, 11.18, 34.06], [0.98, 9.65, 32.39], [2.98, 0.71, 32.68], [0.99, 1.1, 32.62], [2.98, 11.2, 31.39], [2.98, 5.21, 50.69], [0.97, 3.8, 49.62], [2.97, 6.46, 49.5], [0.99, 6.89, 49.57], [2.99, 5.38, 48.06], [2.98, 8.36, 48.17], [0.96, 6.74, 46.69], [2.91, 9.53, 46.74], [1.02, 3.9, 46.74], [2.99, 8.31, 45.33], [2.99, 5.4, 45.28], [0.96, 3.8, 43.88], [2.91, 6.61, 43.88], [1.03, 6.81, 43.88], [2.99, 5.4, 42.49], [2.99, 8.31, 42.44], [0.96, 6.71, 41.04], [2.91, 9.52, 41.04], [1.03, 3.9, 41.04], [2.99, 8.31, 39.65], [2.99, 5.4, 39.6], [0.96, 3.8, 38.2], [2.91, 6.61, 38.2], [1.03, 6.81, 38.2], [2.99, 5.36, 36.83], [2.99, 8.26, 36.71], [0.96, 6.74, 35.38], [2.91, 9.51, 35.32], [1.02, 3.9, 35.35], [2.99, 8.34, 33.88], [2.99, 5.38, 34.02], [0.97, 3.8, 32.52], [2.96, 6.5, 32.57], [0.99, 6.81, 32.53], [2.98, 5.2, 31.37]], "largest_force_eV_per_A": 0.024}, "notes_on_the_results": {"warnings": ["In the slab of BaTiO₃, the elements' potentials have shifted from the bulk's by amounts that differ by 0.40 eV, and their mean places its edges.", "BaTiO₃'s bare levels, and so the dipole, are those of its partly filled plane, and may be far from a real surface's. So may the line-up, where the crystals hardly bond."]}, "run_times": ["structure search with the learned potential PET-MAD and D3 (110 atoms): 366 s on 16 vCPUs (AMD EPYC).", "r²SCAN+rVV10 potentials and edges of a bulk crystal in our DFT code, 2 runs (5 to 20 atoms): 8 to 27 s each on 16 vCPUs (AMD EPYC, Intel Xeon).", "HSE06 band edges of a bulk crystal in our DFT code, 2 runs (5 to 20 atoms): 6 to 43 s each on 16 vCPUs (AMD EPYC).", "r²SCAN+rVV10 relaxation of a slab in our DFT code, 3 runs (40 to 110 atoms): 58 to 1,081 s each on 16 vCPUs (Intel Xeon).", "r²SCAN+rVV10 single point of a slab in our DFT code, 3 runs (40 to 110 atoms): 50 to 267 s each on 16 vCPUs (Intel Xeon)."]}